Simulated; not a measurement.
{"material": "amorphous Mg₄₈Si₄₅Ti₇ oxynitride with 12% N", "family": "silicate, aluminate and oxynitride glasses", "design": {"Al": 0, "Mg": 48, "Sr": 0, "La": 0, "Y": 0, "Sc": 0, "Ta": 0, "Ti": 7, "nitrogen": 12}, "nominal_atomic_percent": {"Mg": 19.72, "Si": 18.49, "Ti": 2.88, "O": 51.84, "N": 7.07}, "method": "One small cell of this glass, which a learned potential quenched from the melt. r²SCAN in the DFT code relaxed the atoms without spin, in a cell whose volume the potential had set, and HSE06 was run on the result. A gap lies between a cell's highest filled and lowest empty levels at Γ, so tail and defect states count. The formation energy is from the elements' crystals and O₂ and N₂ molecules, with no correction. The quench is many orders of magnitude faster than any real melt's, and the glass has no hydrogen or pores, so a deposited film may be denser or lighter. This composition may crystallise, unmix or lose nitrogen when it is really melted.", "check_against_measurements": "None of these values has been checked against measurements.", "atoms_in_the_cell": {"Mg": 16, "N": 6, "O": 41, "Si": 15, "Ti": 2}, "shows_crystalline_order": false, "formation_energy_ev_per_atom": -2.661, "r2scan_gap_ev": 3.468, "hse06_gap_ev": 4.706, "relaxation": {"converged": true, "steps": 4, "energy_change_ev": -0.081, "largest_force_left_ev_per_angstrom": 0.068}, "structure_from_the_learned_potential": {"cubic_cell_side_angstrom": 9.954, "positions_angstrom": {"Mg": [[0.215, 7.875, 7.465], [2.666, 5.999, 8.734], [0.397, 8.21, 0.892], [8.652, 4.434, 1.069], [5.625, 1.496, 7.305], [8.138, 3.011, 7.766], [3.308, 3.402, 4.851], [8.397, 1.501, 4.574], [9.065, 6.12, 3.38], [5.592, 7.715, 7.481], [0.677, 3.307, 8.568], [1.987, 6.663, 5.144], [1.363, 1.377, 2.615], [6.943, 3.085, 2.812], [3.7, 3.475, 0.373], [0.47, 0.504, 8.581]], "N": [[4.322, 5.038, 4.243], [0.441, 5.324, 4.788], [6.998, 5.75, 3.695], [6.559, 8.404, 2.815], [7.796, 9.152, 5.163], [0.299, 4.774, 2.203]], "O": [[6.407, 9.486, 7.503], [1.477, 5.928, 7.129], [1.572, 8.884, 8.537], [6.96, 1.149, 3.252], [5.259, 0.502, 1.423], [3.979, 2.317, 6.358], [8.218, 2.621, 1.367], [2.929, 1.821, 1.093], [9.216, 7.638, 9.321], [0.079, 0.594, 3.939], [5.79, 7.303, 5.449], [2.999, 4.806, 1.875], [1.635, 6.674, 0.546], [4.167, 4.664, 8.666], [9.137, 1.877, 9.082], [6.267, 3.214, 8.241], [3.083, 0.213, 3.017], [8.857, 4.594, 9.154], [0.659, 8.067, 5.549], [7.702, 0.115, 0.854], [6.369, 6.092, 8.437], [8.872, 6.274, 7.048], [3.185, 7.878, 4.361], [7.571, 1.553, 6.442], [5.066, 6.36, 1.863], [5.067, 9.683, 4.759], [7.664, 6.205, 1.158], [8.827, 3.27, 3.912], [5.262, 3.703, 1.944], [3.798, 0.335, 8.023], [1.781, 4.234, 9.796], [5.837, 4.871, 6.327], [1.645, 2.957, 3.868], [9.168, 9.575, 7.427], [1.657, 1.791, 7.704], [9.74, 3.743, 6.887], [2.626, 0.266, 5.614], [3.241, 9.196, 0.489], [0.276, 0.554, 0.999], [9.701, 7.878, 2.79], [3.848, 7.631, 8.315]], "Si": [[6.65, 0.046, 2.105], [3.67, 0.462, 1.467], [5.609, 4.671, 7.948], [3.463, 9.413, 4.463], [1.562, 5.193, 1.177], [6.308, 8.625, 4.525], [8.805, 1.311, 0.644], [0.356, 3.959, 3.749], [4.462, 4.998, 2.555], [5.763, 5.683, 4.901], [0.091, 5.26, 6.448], [7.778, 9.868, 6.731], [3.141, 8.97, 8.831], [2.913, 1.218, 6.906], [6.598, 6.719, 2.3]], "Ti": [[8.215, 6.257, 8.907], [9.607, 8.861, 4.33]]}}, "structure_relaxed_by_dft": {"cubic_cell_side_angstrom": 9.954, "positions_angstrom": {"Mg": [[0.21, 7.87, 7.468], [2.658, 5.994, 8.751], [0.378, 8.199, 0.922], [8.638, 4.464, 1.078], [5.63, 1.494, 7.303], [8.142, 3.001, 7.756], [3.298, 3.414, 4.856], [8.411, 1.498, 4.582], [9.073, 6.15, 3.395], [5.585, 7.707, 7.473], [0.7, 3.301, 8.571], [1.962, 6.689, 5.14], [1.359, 1.383, 2.621], [6.936, 3.068, 2.795], [3.7, 3.493, 0.389], [0.464, 0.494, 8.568]], "N": [[4.333, 5.033, 4.23], [0.428, 5.32, 4.802], [6.999, 5.731, 3.673], [6.56, 8.399, 2.812], [7.79, 9.137, 5.178], [0.286, 4.776, 2.208]], "O": [[6.399, 9.483, 7.536], [1.469, 5.939, 7.14], [1.574, 8.884, 8.531], [6.981, 1.144, 3.249], [5.271, 0.51, 1.427], [3.981, 2.311, 6.358], [8.22, 2.639, 1.361], [2.945, 1.83, 1.104], [9.207, 7.639, 9.337], [0.095, 0.601, 3.944], [5.779, 7.294, 5.438], [3.001, 4.801, 1.881], [1.631, 6.671, 0.558], [4.158, 4.65, 8.639], [9.138, 1.88, 9.07], [6.274, 3.217, 8.25], [3.074, 0.2, 3.004], [8.887, 4.618, 9.163], [0.648, 8.088, 5.553], [7.719, 0.123, 0.856], [6.359, 6.091, 8.429], [8.869, 6.264, 7.065], [3.178, 7.859, 4.338], [7.555, 1.536, 6.451], [5.061, 6.365, 1.847], [5.056, 9.674, 4.76], [7.663, 6.227, 1.148], [8.821, 3.257, 3.916], [5.258, 3.71, 1.924], [3.804, 0.334, 8.013], [1.796, 4.241, 9.8], [5.85, 4.857, 6.316], [1.645, 2.966, 3.866], [9.157, 9.576, 7.428], [1.66, 1.779, 7.684], [9.749, 3.733, 6.904], [2.622, 0.248, 5.602], [3.254, 9.206, 0.485], [0.288, 0.58, 0.979], [9.701, 7.903, 2.814], [3.849, 7.624, 8.322]], "Si": [[6.668, 0.041, 2.106], [3.682, 0.465, 1.471], [5.611, 4.667, 7.941], [3.459, 9.388, 4.449], [1.561, 5.191, 1.19], [6.309, 8.624, 4.522], [8.808, 1.333, 0.639], [0.343, 3.96, 3.757], [4.469, 5.005, 2.54], [5.774, 5.676, 4.891], [0.093, 5.251, 6.463], [7.763, 9.855, 6.741], [3.143, 8.972, 8.833], [2.914, 1.203, 6.884], [6.591, 6.711, 2.289]], "Ti": [[8.217, 6.257, 8.91], [9.604, 8.879, 4.336]]}}, "run_times": ["a learned potential's quench at 7 K/ps in LAMMPS, 4 melts to a run, 4 runs (397 to 399 atoms): 3,172 to 4,195 s each on 4 vCPUs (AMD EPYC).", "a learned potential's quench of 6 small cells in LAMMPS (80 atoms): 386 s on 4 vCPUs (AMD EPYC).", "r²SCAN relaxation, 6 runs (80 to 83 atoms): 23 to 124 s each on 16 vCPUs (Intel Xeon).", "r²SCAN single point, 6 runs (80 to 83 atoms): 7 to 27 s each on 16 vCPUs (Intel Xeon).", "HSE06 single point, 6 runs (80 to 83 atoms): 18 to 34 s each on 16 vCPUs (Intel Xeon)."]}